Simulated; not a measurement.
{"formula": "Al4Sb2O9", "space_group": "Pbam", "property": "band gap", "method": {"name": "HSE06, without phonons or spin–orbit coupling, but for the values that name the coupling", "program": "dft"}, "notes": ["HSE06's band edges were sought on its k-mesh, at points where the ground state's bands lie at or near their edges, and where its own levels pointed to a narrower gap. So a place that symmetry doesn't fix is usually taken from those bands, and is only rough.", "The change that spin–orbit coupling makes to the gap is from HSE06 made self-consistent with it.", "Coordinates of k are in the reciprocal axes of the conventional cell."], "values": {"band_gap_eV": 4.13, "gap_type": "indirect", "valence_top_at": "near k = (0, 0.25, 0)", "conduction_bottom_at": "zone-boundary point k = (0, 0, 0.5)", "least_direct_gap_eV": 4.23, "least_direct_gap_at": "zone-boundary point k = (0, 0, 0.5)", "band_gap_with_spin_orbit_eV": 4.12, "least_direct_gap_with_spin_orbit_eV": 4.21}, "structure": {"cell": {"a": 7.791, "b": 7.944, "c": 5.679}, "sites": [["Al", "4e", 0, 0, 0.2389], ["Al", "4g", 0.151, 0.3401, 0], ["Sb", "4h", 0.1837, 0.6685, 0.5], ["O", "2c", 0, 0.5, 0], ["O", "4g", 0.1332, 0.9079, 0], ["O", "4h", 0.1392, 0.924, 0.5], ["O", "8i", 0.1359, 0.2031, 0.2516]], "relaxed_in": "r²SCAN", "starting_structure": "a guess, made by putting other elements into another crystal's structure, and relaxing or resizing it with learned potentials"}, "ground_state": {"method": "r²SCAN", "program": "dft", "energy_above_hull_meV_per_atom": 0, "band_gap_eV": 3.4, "band_gap_with_spin_orbit_eV": 3.39, "magnetic_order": "none"}, "notes_on_the_results": {"on_the_method": {"known_error": "In our tests on crystals other than halides to which it gave 4 to 6 eV, HSE06 missed 14 measured band gaps by 0.4 eV on average, nearly always too narrow, and 28 edges of absorption by as much, either way."}}, "run_times": {"this_property": ["HSE06 single point with band energies, 2 runs (30 atoms, bands at 2 k-points): 25 s (3×3×3 k-mesh) and 31 s (16 k-points) on 16 vCPUs (AMD EPYC).", "HSE06+SOC single point with band energies (30 atoms, 3×3×3 k-mesh, bands at 2 k-points): 4.0 min on 16 vCPUs (AMD EPYC).", "Together these used 79 vCPU-minutes."]}}